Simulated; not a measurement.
{"reaction": "RuCl2(CO)3 + Al(CH3)3 → Ru(CH3)Cl(CO)3 + Al(CH3)2Cl", "what": "Exchange of ligands in the gas: Cl on Ru changes places with CH3 on the Al of Al(CH3)3.", "about": "One reaction of two uncharged molecules in the gas. The first is a precursor for atomic layer or chemical vapour deposition, a fragment of one or the product of its earlier exchanges, and the other a co-reactant, etchant, by-product or radical that it may meet. Such reactions run where doses overlap, and are only analogues of those on a surface. The reaction was listed by rule, so the same pair may react faster in another way, and its molecules may never have been made. Each is taken as a monomer, though some, such as BH3 and many of Al's, dimerise. Formulas show which atoms are joined, and no multiple bonds.", "method": {"program": "PySCF 2.15.1, in Gaussian basis sets with density fitting. Elements beyond Kr have scalar-relativistic core potentials, and lighter ones no relativity.", "search": "The learned potential OrbMol-v2 searched each molecule's shapes, conformers and spins. It sought the path from random guesses with the bonds half made, and by drawing the free molecules together, and followed each saddle down on both sides. Isomers of one complex are taken to interconvert freely.", "structures": "The lowest few forms of each molecule and the lowest path's saddles were relaxed in ωB97X-D3(BJ), in def2-TZVP with def2-SVP on C and H. So were that path's intermediates, and the reactants' complex and the deepest one where the potential binds them by over 34 kJ/mol, in one whole spin. That functional also gave the harmonic vibrations (by finite differences), the dipoles, the Mayer bond orders and the Hirshfeld charges, whose free atoms are spherical, spin-restricted Hartree–Fock ones. A structure that is marked as repeated is ωB97X-V's instead, as are its vibrations.", "energies": "Single points on those structures in def2-TZVPD, with no counterpoise correction. ωB97M-V is the main method, and each molecule has the spin that is lowest in it. Open shells are unrestricted, and so is a singlet saddle, pair's complex or molecule with a partly filled d shell, where ωB97X-D3(BJ) finds that lower. Those states were tested for stability only in that functional, from which the others start. The d⁰ molecules of Cr, Ru and Os were tested too, unless a doubt says otherwise, but are taken as open shells only where all four functionals prefer that by 8 kJ/mol or more, since exact exchange favours it. Other singlet molecules are restricted and untested. r²SCAN has no exact exchange, and usually puts barriers too low. Spin–orbit coupling is left out, but for the levels of free O, OH and halogen atoms, which are from separate first-order PBE0 runs in our DFT code.", "CCSD(T)": "On restricted Hartree–Fock orbitals with a frozen core, in def2-TZVPP, plus MP2's change on going to def2-QZVPP. It isn't extrapolated to a complete basis. Transition metals' outer s and p shells, and the d shells of Ga to Br and In to I, are correlated in these valence bases with no counterpoise correction, which overbinds their saddles and complexes (by up to 26 kJ/mol, or 39%, in a few tests in MP2).", "thermal_terms": "Ideal gases at 1 bar, of rigid rotors with unscaled harmonic vibrations, each in one conformer. The entropy of modes under about 100 cm⁻¹ is damped by Grimme's formula. All the methods share these terms.", "rates": "Transition-state theory from the free reactants over each saddle, with Eckart's tunnelling. That is in series with their meeting, as hard spheres 5 Å across, and with the products' parting, by detailed balance with such a meeting (or for a single product, with its falling apart at kT/h). They're forward rates, in the limit of high pressure, with any complex in a steady state. An error of 10 kJ/mol changes one eightfold at 300 °C. The shared entropies' error can be tenfold too, and isn't in the spread."}, "known_errors": ["Against measurements on small molecules, ωB97M-V missed three of our five marks. Its reaction enthalpies are off by 7 kJ/mol on average (8%) in 27 cases with no transition metal, which passed, and by 20 (24%) in 14 with one, which missed. Its 16 rates of abstraction are off threefold on average, which passed. Its 12 other rates are off twentyfold, and their changes between like cases by 106%, which missed. The worst are its only two of transition metals: Ti(NMe2)4 with NH3 is ten million times too slow, for no known reason, and Fe(CO)4 with H2, which changes spin, 20,000 times too fast. Its 20 activation energies are off by 7 kJ/mol (42%), which missed. In that order CCSD(T), which lacks that Ti case, is off by 6%, 16%, elevenfold, eightfold and 21%. Four more cases have no calculated rate. Nearly all the rates are of silanes and germanes, and none is of Mo, W, Ru, Rh or Ir, nor of an exchange between centres, a silylation, an addition to an oxo or a transfer of O.", "In 47 random cases with a rate, most of them small, a separate search from other random starts gave one over ten times higher in 1 (2%), by 300,000 times, and over ten times lower in 2.", "DFT refines only the potential's lowest saddle for a stage, unless that fails. "], "molecules": {"RuCl2(CO)3": {"spin": "singlet", "reacting_bonds": ["Ru–Cl 2.31 Å, order 0.95"], "charges_e": ["Ru +0.39"], "dipole_D": 5.61, "symmetry_number": 1}, "Al(CH3)3": {"spin": "singlet", "reacting_bonds": ["Al–C 1.96 Å, order 1.05"], "dipole_D": 0.01, "symmetry_number": 6}, "Ru(CH3)Cl(CO)3": {"spin": "singlet", "reacting_bonds": ["Ru–C 2.08 Å, order 1.08"], "charges_e": ["Ru +0.32"], "dipole_D": 3.07, "symmetry_number": 1}, "Al(CH3)2Cl": {"spin": "singlet", "reacting_bonds": ["Al–Cl 2.11 Å, order 1.14"], "charges_e": ["Al +0.58"], "dipole_D": 2.18, "symmetry_number": 2}}, "reaction_enthalpy_at_298_K_kJ_mol": {"ωB97M-V": -89.2, "PW6B95-D3(BJ)": -87.7, "PBE0-D3(BJ)": -83.9, "r²SCAN-D4": -80.2, "CCSD(T)": -100.0, "range": "19.8 kJ/mol, 22% of their mean size", "signs": "agree"}, "of_which_zero_point_kJ_mol": 5.3, "reaction_entropy_at_298_K_J_mol_K": 5.0, "ωB97M-V_reaction_free_energy_at_1_bar_kJ_mol": {"100 °C": -91.3, "200 °C": -92.1, "300 °C": -92.9, "400 °C": -93.7}, "paths": [{"whole_spin": "singlet", "tries": 64, "path": "The lowest found. A lower one may exist.", "stages": [{"no_barrier": "On the potential the free reactants can fall together into an intermediate with both the old and the new bonds with no barrier. ωB97X-D3(BJ) single points at 24 places on that approach, from +4 to -183 kJ/mol over those molecules in their lowest spins, show none over 4 kJ/mol, though one between two of them wouldn't show, and that functional and basis tend to bind more than ωB97M-V does."}, {"repeated": "So it was repeated in ωB97X-V, which gave any structure and vibrations here.", "saddle_between": "an intermediate with both the old and the new bonds and the products' complex, by descents in DFT", "imaginary_mode_cm-1": "59i", "enthalpy_over_the_free_reactants_at_298_K_kJ_mol": {"ωB97M-V": -93.3, "PW6B95-D3(BJ)": -90.2, "PBE0-D3(BJ)": -87.2, "r²SCAN-D4": -81.2, "range": "12.1 kJ/mol, 14% of their mean size", "signs": "agree"}, "of_which_zero_point_kJ_mol": 6.6, "entropy_at_298_K_J_mol_K": -181.6, "parting": ["Ru–Cl 3.55 Å, order 0.05", "Al–C 2.86 Å, order 0.14"], "forming": ["Ru–C 2.11 Å, order 0.99", "Al–Cl 2.13 Å, order 1.09"], "charge_on_the_first_reactants_atoms_e": -0.06, "structure_Å": "Ru 0.00 0.00 0.00; C 0.78 1.17 -1.39; O 1.21 1.84 -2.20; C -1.06 -0.83 -1.23; O -1.75 -1.33 -1.99; C -0.77 -1.07 1.46; O -1.22 -1.68 2.30; Cl -0.44 1.92 1.28; Cl 3.30 1.02 0.79; Al 4.09 -0.69 -0.23; C 4.43 -0.46 -2.13; H 5.44 -0.03 -2.28; H 3.72 0.24 -2.61; H 4.40 -1.41 -2.68; C 1.37 -1.56 -0.40; H 0.96 -2.56 -0.57; H 1.98 -1.64 0.53; H 2.00 -1.34 -1.28; C 4.75 -2.15 0.86; H 5.84 -2.04 1.03; H 4.27 -2.20 1.86; H 4.61 -3.13 0.37"}], "lowest_complexes_found": [{"what": "the products' complex", "enthalpy_over_the_free_reactants_at_298_K_kJ_mol": {"ωB97M-V": -256.6, "PW6B95-D3(BJ)": -246.2, "PBE0-D3(BJ)": -244.1, "r²SCAN-D4": -239.4, "range": "17.2 kJ/mol, 7% of their mean size", "signs": "agree"}, "entropy_at_298_K_J_mol_K": -197.4, "parting": ["Ru–Cl 2.47 Å, order 0.53", "Al–C 3.77 Å, order 0.00"], "forming": ["Ru–C 2.12 Å, order 0.94", "Al–Cl 2.28 Å, order 0.64"], "other_bonds_between_the_two": ["Cl–Al 2.28 Å, order 0.64"], "charge_on_the_first_reactants_atoms_e": 0.15}, {"what": "an intermediate with both the old and the new bonds", "enthalpy_over_the_free_reactants_at_298_K_kJ_mol": {"ωB97M-V": -173.2, "PW6B95-D3(BJ)": -163.9, "PBE0-D3(BJ)": -161.1, "r²SCAN-D4": -153.9, "range": "19.3 kJ/mol, 12% of their mean size", "signs": "agree"}, "entropy_at_298_K_J_mol_K": -197.0, "parting": ["Ru–Cl 2.47 Å, order 0.53", "Al–C 2.24 Å, order 0.41"], "forming": ["Ru–C 2.23 Å, order 0.67", "Al–Cl 2.23 Å, order 0.67"], "charge_on_the_first_reactants_atoms_e": 0.06}, {"what": "the reactants' complex", "enthalpy_over_the_free_reactants_at_298_K_kJ_mol": {"ωB97M-V": -54.7, "PW6B95-D3(BJ)": -53.2, "PBE0-D3(BJ)": -51.2, "r²SCAN-D4": -47.8, "range": "6.9 kJ/mol, 13% of their mean size", "signs": "agree"}, "entropy_at_298_K_J_mol_K": -176.2, "parting": ["Ru–Cl 2.34 Å, order 0.78", "Al–C 1.98 Å, order 1.01"], "forming": ["Ru–C 4.02 Å, order 0.00", "Al–Cl 2.45 Å, order 0.41"], "charge_on_the_first_reactants_atoms_e": 0.33}]}], "rates": {"°C": [100, 200, 300, 400], "log10_rate_constant_cm3_per_molecule_and_s": {"ωB97M-V": [-9.5, -9.5, -9.4, -9.4], "PW6B95-D3(BJ)": [-9.5, -9.5, -9.4, -9.5], "PBE0-D3(BJ)": [-9.5, -9.5, -9.4, -9.5], "r²SCAN-D4": [-9.5, -9.5, -9.5, -9.7], "range": [0.0, 0.0, 0.1, 0.3]}, "ωB97M-V_log10_chance_per_collision": [0.0, 0.0, 0.0, 0.0], "ωB97M-V_limited_at_300_°C_by": "the reactants' meeting, so this is only a ceiling, and the need to line up can make the real rate far lower", "ωB97M-V_tunnelling_factor_at_the_highest_saddle": [1.0, 1.0, 1.0, 1.0]}, "doubts": ["Some of these results are doubtful; see the notes after them."], "notes_on_the_results": {"doubts": ["Its highest saddle lies below the free reactants in electronic energy, where transition-state theory overstates the rate.", "At 100 °C and 1 bar a complex's free energy in ωB97M-V is 92 kJ/mol under both the free reactants' and the products'. So once collisions have cooled it the pair can be held there, and the products may come far more slowly than this rate, which counts only free reactants."]}, "run_times": ["search over shapes, conformers and spins, with the learned potential OrbMol-v2, 4 runs (9 to 13 atoms): 26 to 41 s each on 4 vCPUs (AMD EPYC, Intel Xeon).", "ωB97X-D3(BJ) relaxations and vibrations, and single points in four functionals, in PySCF, 2 runs (9 to 12 atoms): 884 to 933 s each on 8 vCPUs (AMD EPYC, Intel Xeon).", "ωB97X-D3(BJ) relaxations and vibrations, and single points in four functionals, in PySCF, 2 runs (10 to 13 atoms): 141 to 320 s each on 4 vCPUs (AMD EPYC).", "search for a reaction's path, with the learned potential OrbMol-v2 (22 atoms): 965 s on 16 vCPUs (AMD EPYC).", "ωB97X-D3(BJ) single points along a path, in PySCF (22 atoms): 1,873 s on 16 vCPUs (AMD EPYC).", "ωB97X-D3(BJ) saddle search and vibrations, and single points in four functionals, in PySCF (22 atoms): 15,443 s on 16 vCPUs (Intel Xeon).", "ωB97X-V saddle search and vibrations, and single points in four functionals, in PySCF (22 atoms): 10,283 s on 32 vCPUs (AMD EPYC).", "ωB97X-D3(BJ) relaxation of a complex, its vibrations, and single points in four functionals, in PySCF, 3 runs (22 atoms): 3,400 to 4,203 s each on 16 vCPUs (AMD EPYC).", "CCSD(T) in a triple-zeta basis, and MP2 in that and a quadruple-zeta one, in PySCF (9 atoms): 2,289 s on 16 vCPUs (AMD EPYC).", "CCSD(T) in a triple-zeta basis, and MP2 in that and a quadruple-zeta one, in PySCF, 2 runs (10 to 13 atoms): 167 to 398 s each on 8 vCPUs (AMD EPYC).", "CCSD(T) in a triple-zeta basis, and MP2 in that and a quadruple-zeta one, in PySCF (12 atoms): 2,978 s on 32 vCPUs (AMD EPYC)."]}